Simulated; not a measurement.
{"series": "Cu clusters on Si(110), with one H on each top Si atom", "what_changes": "the number of atoms", "about": "These values are gathered from the members' own records, and the series may have further members that aren't given here. A pair of members is compared in the methods that have both. The methods disagree on it if two put it in opposite orders, each by more than any stated margin, and it's otherwise too close to tell if one is within that margin. Signs are counted likewise. A percentage is null where the mean size is within the margin. Agreement between methods doesn't show that they're right.", "quantities": [{"quantity": "heaped less flat, for the whole cluster (positive if flat is lower), in eV", "methods_and_checks": ["Slab DFT in our DFT code, on the lowest flat and heaped clusters that a search with learned potentials and DFT found. Each semilocal method relaxed those, and any hybrid's or VASP's values are single points. A positive binding is a gain. One that breaks or much stretches a bond of the slab counts as reacted, and is used only where no other was found, or where most clusters react. A cluster is heaped if an atom sits on top of others, or stands over 1.2 Å above one and clearly further from the slab, so an upright one counts. Any other is called flat, and can be tilted, puckered or even three-dimensional. Either may be a saddle. This method missed our own marks against measurements. In r²SCAN+rVV10, dimers' binding on metals had a median error of 47% (0.09 eV; always guessing the measured median gives 34%), too strong in 6 of 14, with the right sign in 10 of 11 changes over 0.1 eV. Lone atoms' binding, nearly all on metals, had a median error of 26% (0.53 eV; always guessing the measured median gives 15%), too strong in 21 of 26, with the right sign in 48 of 62 changes over 0.1 eV. Whether the flat cluster of six is the lower gave the observed wetting in 50 of 59 pairs, and wrongly said 'wets' in 9 and 'does not wet' in 0, while guessing that metals alone are wetted gets 50. No nitride, silica or passivated face was among these. The search can miss a form's lowest cluster, and the slab, its mesh or a sheet's cell can be too small. A search of twice the effort from another seed, on 25 random pairs whose surface mostly stays intact, ended over 0.1 eV lower for 8 of 129 structures and as much higher for 1 (by at most 1.2 eV, or 11% of that one's binding against free atoms). It found 6 forms that the first hadn't, and missed 3. With a denser mesh (and a metal one layer thicker) or a wider sheet, the binding per atom of 12 clusters of four against free atoms moved by at most 0.09 eV (2%). Heaped less flat moved by at most 0.11 eV (10% of its mean size), but for one case whose new search missed the lowest heap, by 2.0 eV."], "members": [{"member": "2 atoms", "note": "A reacted structure lies 1.4 eV lower in r²SCAN+rVV10. Its own record lists doubts.", "r²SCAN+rVV10": 0.36, "PBEsol": 0.46, "rev-vdW-DF2": 0.15, "HSE06+D3(BJ)": 0.19}, {"member": "4 atoms", "note": "A reacted structure lies 1.1 eV lower in r²SCAN+rVV10. Its own record lists doubts.", "r²SCAN+rVV10": -0.42, "PBEsol": -0.41, "rev-vdW-DF2": -0.27, "HSE06+D3(BJ)": -0.42}], "agreement": {"margin": 0.05, "all methods": {"on_each_member's_sign": {"agree": 2, "disagree": 0}, "on_each_pair's_order": {"agree": 1, "disagree": 0}}, "PBEsol against r²SCAN+rVV10": {"on_each_member's_sign": {"agree": 2, "disagree": 0}, "on_each_pair's_order": {"agree": 1, "disagree": 0}, "mean_difference": 0.055, "mean_absolute_difference_as_percent_of_the_mean_size": 14.1, "mean_absolute_difference_in_changes_between_members_as_percent_of_their_mean_size": 11.5}, "rev-vdW-DF2 against r²SCAN+rVV10": {"on_each_member's_sign": {"agree": 2, "disagree": 0}, "on_each_pair's_order": {"agree": 1, "disagree": 0}, "mean_difference": -0.03, "mean_absolute_difference_as_percent_of_the_mean_size": 46.2, "mean_absolute_difference_in_changes_between_members_as_percent_of_their_mean_size": 46.2}, "HSE06+D3(BJ) against r²SCAN+rVV10": {"on_each_member's_sign": {"agree": 2, "disagree": 0}, "on_each_pair's_order": {"agree": 1, "disagree": 0}, "mean_difference": -0.085, "mean_absolute_difference_as_percent_of_the_mean_size": 21.8, "mean_absolute_difference_in_changes_between_members_as_percent_of_their_mean_size": 21.8}}}, {"quantity": "binding of the last atom, against a lone adatom, in eV", "methods_and_checks": ["Slab DFT in our DFT code, on the lowest flat and heaped clusters that a search with learned potentials and DFT found. Each semilocal method relaxed those, and any hybrid's or VASP's values are single points. A positive binding is a gain. One that breaks or much stretches a bond of the slab counts as reacted, and is used only where no other was found, or where most clusters react. A cluster is heaped if an atom sits on top of others, or stands over 1.2 Å above one and clearly further from the slab, so an upright one counts. Any other is called flat, and can be tilted, puckered or even three-dimensional. Either may be a saddle. This method missed our own marks against measurements. In r²SCAN+rVV10, dimers' binding on metals had a median error of 47% (0.09 eV; always guessing the measured median gives 34%), too strong in 6 of 14, with the right sign in 10 of 11 changes over 0.1 eV. Lone atoms' binding, nearly all on metals, had a median error of 26% (0.53 eV; always guessing the measured median gives 15%), too strong in 21 of 26, with the right sign in 48 of 62 changes over 0.1 eV. Whether the flat cluster of six is the lower gave the observed wetting in 50 of 59 pairs, and wrongly said 'wets' in 9 and 'does not wet' in 0, while guessing that metals alone are wetted gets 50. No nitride, silica or passivated face was among these. The search can miss a form's lowest cluster, and the slab, its mesh or a sheet's cell can be too small. A search of twice the effort from another seed, on 25 random pairs whose surface mostly stays intact, ended over 0.1 eV lower for 8 of 129 structures and as much higher for 1 (by at most 1.2 eV, or 11% of that one's binding against free atoms). It found 6 forms that the first hadn't, and missed 3. With a denser mesh (and a metal one layer thicker) or a wider sheet, the binding per atom of 12 clusters of four against free atoms moved by at most 0.09 eV (2%). Heaped less flat moved by at most 0.11 eV (10% of its mean size), but for one case whose new search missed the lowest heap, by 2.0 eV."], "members": [{"member": "2 atoms", "note": "A reacted structure lies 1.4 eV lower in r²SCAN+rVV10. Its own record lists doubts.", "r²SCAN+rVV10": 0.52, "PBEsol": 0.14, "rev-vdW-DF2": 0.85, "HSE06+D3(BJ)": 0.69}, {"member": "3 atoms", "note": "A reacted structure lies 2.1 eV lower in r²SCAN+rVV10. Its own record lists doubts.", "r²SCAN+rVV10": 0.65, "rev-vdW-DF2": 0.79}, {"member": "6 atoms", "note": "A reacted structure lies 3.5 eV lower in r²SCAN+rVV10. Its own record lists doubts.", "r²SCAN+rVV10": 1.96, "PBEsol": 1.96, "rev-vdW-DF2": 1.75}], "agreement": {"margin": 0.05, "all methods": {"on_each_member's_sign": {"agree": 3, "disagree": 0}, "on_each_pair's_order": {"agree": 2, "disagree": 1}}, "rev-vdW-DF2 against r²SCAN+rVV10": {"on_each_member's_sign": {"agree": 3, "disagree": 0}, "on_each_pair's_order": {"agree": 2, "disagree": 1}, "mean_difference": 0.0867, "mean_absolute_difference_as_percent_of_the_mean_size": 21.7, "mean_absolute_difference_in_changes_between_members_as_percent_of_their_mean_size": 37.5}, "PBEsol against r²SCAN+rVV10": {"on_each_member's_sign": {"agree": 2, "disagree": 0}, "on_each_pair's_order": {"agree": 1, "disagree": 0}, "mean_difference": -0.19, "mean_absolute_difference_as_percent_of_the_mean_size": 15.3, "mean_absolute_difference_in_changes_between_members_as_percent_of_their_mean_size": 26.4}}}, {"quantity": "energy per atom over the bulk metal, in eV", "methods_and_checks": ["Slab DFT in our DFT code, on the lowest flat and heaped clusters that a search with learned potentials and DFT found. Each semilocal method relaxed those, and any hybrid's or VASP's values are single points. A positive binding is a gain. One that breaks or much stretches a bond of the slab counts as reacted, and is used only where no other was found, or where most clusters react. A cluster is heaped if an atom sits on top of others, or stands over 1.2 Å above one and clearly further from the slab, so an upright one counts. Any other is called flat, and can be tilted, puckered or even three-dimensional. Either may be a saddle. This method missed our own marks against measurements. In r²SCAN+rVV10, dimers' binding on metals had a median error of 47% (0.09 eV; always guessing the measured median gives 34%), too strong in 6 of 14, with the right sign in 10 of 11 changes over 0.1 eV. Lone atoms' binding, nearly all on metals, had a median error of 26% (0.53 eV; always guessing the measured median gives 15%), too strong in 21 of 26, with the right sign in 48 of 62 changes over 0.1 eV. Whether the flat cluster of six is the lower gave the observed wetting in 50 of 59 pairs, and wrongly said 'wets' in 9 and 'does not wet' in 0, while guessing that metals alone are wetted gets 50. No nitride, silica or passivated face was among these. The search can miss a form's lowest cluster, and the slab, its mesh or a sheet's cell can be too small. A search of twice the effort from another seed, on 25 random pairs whose surface mostly stays intact, ended over 0.1 eV lower for 8 of 129 structures and as much higher for 1 (by at most 1.2 eV, or 11% of that one's binding against free atoms). It found 6 forms that the first hadn't, and missed 3. With a denser mesh (and a metal one layer thicker) or a wider sheet, the binding per atom of 12 clusters of four against free atoms moved by at most 0.09 eV (2%). Heaped less flat moved by at most 0.11 eV (10% of its mean size), but for one case whose new search missed the lowest heap, by 2.0 eV."], "members": [{"member": "2 atoms", "note": "A reacted structure lies 1.4 eV lower in r²SCAN+rVV10. Its own record lists doubts.", "r²SCAN+rVV10": 2.09, "PBEsol": 1.87, "rev-vdW-DF2": 1.83}, {"member": "3 atoms", "note": "A reacted structure lies 2.1 eV lower in r²SCAN+rVV10. Its own record lists doubts.", "r²SCAN+rVV10": 1.96, "rev-vdW-DF2": 1.71}, {"member": "4 atoms", "note": "A reacted structure lies 1.1 eV lower in r²SCAN+rVV10. Its own record lists doubts.", "r²SCAN+rVV10": 1.66, "PBEsol": 1.48, "rev-vdW-DF2": 1.5}, {"member": "5 atoms", "note": "A reacted structure lies 3.7 eV lower in r²SCAN+rVV10. Its own record lists doubts.", "r²SCAN+rVV10": 1.75, "PBEsol": 1.6, "rev-vdW-DF2": 1.52}, {"member": "6 atoms", "note": "A reacted structure lies 3.5 eV lower in r²SCAN+rVV10. Its own record lists doubts.", "r²SCAN+rVV10": 1.52, "PBEsol": 1.33, "rev-vdW-DF2": 1.35}], "agreement": {"margin": 0.04, "all methods": {"on_each_member's_sign": {"agree": 5, "disagree": 0}, "on_each_pair's_order": {"agree": 9, "disagree": 0, "too_close_to_tell": 1}}, "rev-vdW-DF2 against r²SCAN+rVV10": {"on_each_member's_sign": {"agree": 5, "disagree": 0}, "on_each_pair's_order": {"agree": 9, "disagree": 0, "too_close_to_tell": 1}, "mean_difference": -0.214, "mean_absolute_difference_as_percent_of_the_mean_size": 11.9, "mean_absolute_difference_in_changes_between_members_as_percent_of_their_mean_size": 19.4}, "PBEsol against r²SCAN+rVV10": {"on_each_member's_sign": {"agree": 4, "disagree": 0}, "on_each_pair's_order": {"agree": 6, "disagree": 0}, "mean_difference": -0.185, "mean_absolute_difference_as_percent_of_the_mean_size": 10.5, "mean_absolute_difference_in_changes_between_members_as_percent_of_their_mean_size": 12.2}}}]}